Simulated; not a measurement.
{"film": "amorphous In–Ga–Zn oxide (In:Ga:Zn = 2:3:1)", "defect": "an oxygen vacancy", "series": "Oxygen vacancies in amorphous In–Ga–Zn oxide (In:Ga:Zn = 2:3:1), from site to site", "method": "Plane-wave PAW DFT in our DFT code, at the one k-point (¼, ¼, ¼) and at the film's own fixed lattice. r²SCAN found the structures, with the middle of a smooth cutoff at 330 eV in the searches and then at 540 eV. HSE06, DD-PBE0 and HISS are single points at those structures, at 510 eV. DD-PBE0 has 1/ε∞ = 0.282 of exact exchange, by the film's calculated ε∞, and HISS is a double range-separated hybrid. An even number of electrons was relaxed without spin, and then tested for a lower magnetic state in r²SCAN, but in the hybrids only at saddles with a narrow gap. \"HSE06, relaxed\" is no single point, but has each structure converged again in HSE06. At each charge DFT relaxed starting structures about the site, and for a full shell that stayed there a learned potential proposed more. The lowest form at the site was taken, which needn't be the lowest in the cell. Where hops were searched, it then settled, step by step, into any lower minimum that it reaches with its electrons kept, either over less than 0.2 eV or, if that minimum is no hop away, by a way no higher than its lowest hop. Values are for the settled form unless they say otherwise. A vacancy lies at that O site of the perfect film which is left over when all O are matched to those by the least movement, so it can move while trapped electrons stay on some of the same metals. An ionised one often settles at another site, and its main level then includes that move. Annealing, which wasn't done, would let an ionised one find lower sites and the glass close up further about it, and so raise its levels. A hop moves an O or H by over 1.5 Å to another site, or changes what an H is bonded to. It keeps any trapped electrons at every minimum and saddle on its way, and in r²SCAN has a barrier back of at least 0.15 eV. Its barrier is r²SCAN's highest saddle over the start, with no zero-point energy or correction for images. Where it has several, those within 0.1 eV of that one were tested too, and some lower ones, as where its prefactor is large. Its rate adds the waiting time over any of them that lengthens the wait by a quarter or more in some method. An untested one may still be the slowest. A rate is along that one way, and counts no time in any minimum but the start. A hop's end may fall further. A single hop may be undone, so these aren't the activation energies of diffusion. Climbing-image nudged elastic bands (NEBs) ran towards the likeliest neighbouring minima. A saddle was sought at each hump, and any that converged was relaxed down both sides, until saddles, or NEBs with no hump, joined the two ends, or a few rounds had run. The lowest hops found are given, with each sort of end in turn. Rates are from harmonic transition-state theory with quantum modes and no thermal expansion, times Skodje and Truhlar's tunnelling factor for a parabolic barrier. A prefactor is one saddle's rate divided by exp(−barrier/kT), so it includes the zero-point energy, which the barrier leaves out. Every method's rate has r²SCAN's prefactor, in which any other mode within 15 cm⁻¹ of zero counts as 15. The modes are the whole cell's, at the lower cutoff. Structures and charges are r²SCAN's. In, Ga and Zn count as bonded to O within 2.65, 2.35 and 2.5 Å, and to H within 2.45, 2.2 and 2.25. A bond to O is broken or made if it passes that by 0.15 Å on both sides. Coordinates are in Å from the O, the vacant site, the H or the middle of two H.", "film's_making": "The film is modelled by 8 cubic, periodic and stoichiometric cells of 174 atoms, with no surface and no hydrogen of their own. A learned potential cooled each from a melt, at 10 K/ps from 1,900 to 700 K, at no pressure. r²SCAN relaxed the cells to zero pressure, though a cube keeps a shear stress of about 1 GPa, and aged them: it put a vacancy (neutral, and +2) or a proton at each O, or a hydride beside each metal atom, relaxed, undid that and relaxed again, and kept any form that was over 0.04 eV lower with no O–O or metal–metal bond. A wider search can still find lower ones. A sputtered or ALD film isn't made so, and its structure may differ.", "known_errors": "At 34 sites r²SCAN's search was repeated with twice the effort and another seed. Of their 50 lowest barriers, 37 stayed within 0.05 eV. The rest moved by a median of 24%, and three several-fold, mostly as the defect began in another form. At the full cutoff and with opposite finite differences, 12 hops' r²SCAN prefactors moved by 0.08 of a decade (root mean square; 20%), but the harmonic approximation itself wasn't tested. Converged again in cells eight times as large, in r²SCAN at the lower cutoff, 61 barriers moved by 0.10 eV (root mean square; 12% of their mean), and most where the defect rearranges the film widely. Nine more had saddles whose filled level lay over r²SCAN's conduction edge or within 0.3 eV of it, and at least four of those ionised. Even with their electrons kept at the defect, the nine fell by 25% on average (17% in HSE06 at those structures), and two by over 75%. At the same structures, 31 r²SCAN barriers differed in VASP by 0.05 eV (root mean square; 6%). Against the RPA at the same structures, 36 barriers of defects with H were on average 12% lower in r²SCAN, and 7 to 8% in HSE06 and DD-PBE0, while HISS's scattered by 12%. For 24 of bare vacancies, the root mean square difference was 5% in HSE06 and DD-PBE0, 10% in r²SCAN and 14% in HISS. ", "lab_check": "We found no measured barrier or rate that is known to be this defect's, so these values are unchecked. Models of films' anneals and transistors' drift that were built on like calculations have missed their tests against measurements.", "cell": {"atoms": "In24 Ga36 Zn12 O102", "side_Å": 13.04, "film's_density_g/cm³": 5.81}, "site": "cell 4, site 97 (In3Ga), an O that was chosen at random, apart from its cell's others", "charges": [{"charge": "+2", "start": {"vacant_O_site_in_the_perfect_film": {"its_metals_(and_how_many_O_each_has)": "Ga at 1.95 Å (5 O), In at 2.18 Å (6 O), In at 2.18 Å (6 O), In at 2.32 Å (5 O)", "Bader_charge_e": -1.32, "electron's_potential_energy_over_the_mean_at_O_eV": 0.35}}, "search": "12 relaxations at neighbouring places, 25 NEBs and 23 saddles", "hops": [{"hop": "the vacancy moves", "saddles_on_the_way": 2, "at_the_highest": "a rearrangement on the way", "film's_change": {"furthest_move": "O by 1.91 Å", "move_over_0.5_Å": "8 O, 4 Ga, 1 Zn and 2 In", "bonds_broken": "5 In–O, 3 Ga–O and 2 Zn–O", "bonds_made": "5 In–O and 4 Ga–O"}, "saddle": {"its_unstable_mode_moves_most": "O", "moving_O's_metals": "Ga at 1.82 Å (5 O), In at 2.10 Å (5 O)", "atoms_within_3.5_Å_of_the_moving_O_xyz": "O 0.00 0.00 0.00; Ga -0.09 -1.48 -1.05; In 1.70 1.02 0.68; O 0.00 2.38 1.28; In -1.95 1.61 1.06; O 1.72 -2.08 -0.77; In -0.38 -1.42 2.47; O -1.91 -0.12 2.16; O -2.00 -1.39 -1.71; O -1.75 2.19 -1.08; In 0.10 2.46 -1.88; Zn -2.34 0.55 -1.95; O -0.66 -3.16 -0.33; O 1.91 2.50 -0.81; O -0.72 0.85 -3.19; O 3.41 0.12 -0.35", "imaginary_wavenumber_cm⁻¹": 99}, "end": {"metals_about_the_emptied_site": "In2Zn2"}, "end_over_the_start_eV": {"r²SCAN": -0.03, "HSE06": 0.0, "DD-PBE0": 0.01, "HISS": 0.11, "HSE06, relaxed": 0.02}, "barrier_eV": {"r²SCAN": 0.69, "HSE06": 0.6, "DD-PBE0": 0.57, "HISS": 0.44, "HSE06, relaxed": 0.61}, "barrier's_range_across_methods": {"eV": 0.25, "percent_of_their_mean": 43}, "zero-point_change_eV": 0.02, "other_saddles_that_slow_it": [{"over_r²SCAN's_highest_eV": {"r²SCAN": -0.23, "HSE06": -0.13, "DD-PBE0": -0.08, "HISS": 0.1}, "imaginary_wavenumber_cm⁻¹": 128, "zero-point_change_eV": -0.02, "prefactor_THz": {"100 °C": 28.0, "250 °C": 26.0, "400 °C": 25.0}}], "rates": {"100 °C": {"prefactor_THz": 7.3, "log10_of_the_rate_per_second": {"r²SCAN": 3.6, "HSE06": 4.8, "DD-PBE0": 5.2, "HISS": 6.1, "HSE06, relaxed": 4.6}, "range_in_decades": 2.5}, "250 °C": {"prefactor_THz": 9.2, "log10_of_the_rate_per_second": {"r²SCAN": 6.3, "HSE06": 7.2, "DD-PBE0": 7.5, "HISS": 8.1, "HSE06, relaxed": 7.0}, "range_in_decades": 1.8}, "400 °C": {"prefactor_THz": 10.0, "log10_of_the_rate_per_second": {"r²SCAN": 7.9, "HSE06": 8.5, "DD-PBE0": 8.7, "HISS": 9.2, "HSE06, relaxed": 8.4}, "range_in_decades": 1.4}}, "notes": ["Its rates count the other saddle given too, while the barrier and the prefactor beside them are those of r²SCAN's highest alone. A height over it is from single points at both saddles, as the search left them, with spin tested only at a narrow gap. Relaxed HSE06 takes HSE06's."]}, {"hop": "the vacancy moves", "saddles_on_the_way": 3, "film's_change": {"furthest_move": "O by 2.52 Å", "move_over_0.5_Å": "9 O, 1 Ga and 2 Zn", "bonds_broken": "6 In–O, 1 Ga–O and 1 Zn–O", "bonds_made": "6 In–O"}, "saddle": {"its_unstable_mode_moves_most": "O", "moving_O's_metals": "Ga at 1.78 Å (4 O), In at 1.99 Å (4 O)", "atoms_within_3.5_Å_of_the_moving_O_xyz": "O 0.00 0.00 0.00; Ga -0.54 0.73 1.53; In 0.08 -1.79 -0.88; O 0.12 -0.36 -2.50; In 1.69 0.99 -2.01; O 0.37 2.30 1.66; O 2.71 1.16 -0.29; In -1.54 1.47 -2.08; O 0.12 -0.21 2.97; O 0.23 2.43 -1.81; O -2.39 0.76 1.81; O -1.86 -2.48 -0.48; O -2.00 2.59 -0.17; Ga 2.13 2.19 1.20", "imaginary_wavenumber_cm⁻¹": 122}, "end": {"metals_about_the_emptied_site": "In2Ga"}, "end_over_the_start_eV": {"r²SCAN": 0.68, "HSE06": 0.68, "DD-PBE0": 0.68, "HISS": 0.71, "HSE06, relaxed": 0.68}, "barrier_eV": {"r²SCAN": 1.37, "HSE06": 1.35, "DD-PBE0": 1.36, "HISS": 1.44, "HSE06, relaxed": 1.34}, "barrier's_range_across_methods": {"eV": 0.09, "percent_of_their_mean": 7}, "zero-point_change_eV": 0.01, "rates": {"100 °C": {"prefactor_THz": 2.0, "log10_of_the_rate_per_second": {"r²SCAN": -6.2, "HSE06": -6.0, "DD-PBE0": -6.0, "HISS": -7.1, "HSE06, relaxed": -5.9}, "range_in_decades": 1.2}, "250 °C": {"prefactor_THz": 2.2, "log10_of_the_rate_per_second": {"r²SCAN": -0.8, "HSE06": -0.7, "DD-PBE0": -0.7, "HISS": -1.5, "HSE06, relaxed": -0.6}, "range_in_decades": 0.9}, "400 °C": {"prefactor_THz": 2.3, "log10_of_the_rate_per_second": {"r²SCAN": 2.1, "HSE06": 2.2, "DD-PBE0": 2.2, "HISS": 1.6, "HSE06, relaxed": 2.3}, "range_in_decades": 0.7}}}, {"hop": "the vacancy moves", "saddles_on_the_way": 3, "at_the_highest": "a rearrangement on the way", "film's_change": {"furthest_move": "O by 2.04 Å", "move_over_0.5_Å": "10 O, 4 Ga, 3 In and 1 Zn", "bonds_broken": "5 In–O, 1 Ga–O and 1 Zn–O", "bonds_made": "6 In–O, 6 Ga–O and 2 Zn–O"}, "saddle": {"its_unstable_mode_moves_most": "O", "moving_O's_metals": "Ga at 1.97 Å (4 O), In at 2.13 Å (4 O), In at 2.20 Å (5 O)", "atoms_within_3.5_Å_of_the_moving_O_xyz": "O 0.00 0.00 0.00; Ga -0.34 -0.95 1.69; In -1.32 1.68 0.06; In 1.11 -0.26 -1.88; Ga -0.41 -2.54 -0.66; O -2.16 -0.73 1.61; O 0.13 -2.64 1.05; O 0.58 0.05 2.96; O -0.58 0.17 -3.02; O 2.93 -0.54 -0.85; O -2.91 0.90 -0.91; O 0.82 -2.39 -1.95; Zn -3.06 -0.91 -0.14; O -2.09 -2.31 -1.14; O -0.46 2.99 -1.40", "imaginary_wavenumber_cm⁻¹": 48}, "end": {"metals_about_the_emptied_site": "InGa2"}, "end_over_the_start_eV": {"r²SCAN": 1.45, "HSE06": 1.6, "DD-PBE0": 1.65, "HISS": 2.02, "HSE06, relaxed": 1.6}, "barrier_eV": {"r²SCAN": 1.67, "HSE06": 1.82, "DD-PBE0": 1.88, "HISS": 2.21, "HSE06, relaxed": 1.84}, "barrier's_range_across_methods": {"eV": 0.54, "percent_of_their_mean": 29}, "zero-point_change_eV": -0.09, "rates": {"100 °C": {"prefactor_THz": 37.0, "log10_of_the_rate_per_second": {"r²SCAN": -8.9, "HSE06": -11.0, "DD-PBE0": -11.8, "HISS": -16.3, "HSE06, relaxed": -11.2}, "range_in_decades": 7.3}, "250 °C": {"prefactor_THz": 24.0, "log10_of_the_rate_per_second": {"r²SCAN": -2.7, "HSE06": -4.1, "DD-PBE0": -4.7, "HISS": -7.9, "HSE06, relaxed": -4.3}, "range_in_decades": 5.2}, "400 °C": {"prefactor_THz": 20.0, "log10_of_the_rate_per_second": {"r²SCAN": 0.8, "HSE06": -0.3, "DD-PBE0": -0.8, "HISS": -3.2, "HSE06, relaxed": -0.4}, "range_in_decades": 4.1}}}]}, {"charge": "0", "start": {"vacant_O_site_in_the_perfect_film": {"its_metals_(and_how_many_O_each_has)": "Ga at 1.95 Å (5 O), In at 2.18 Å (6 O), In at 2.18 Å (6 O), In at 2.32 Å (5 O)", "Bader_charge_e": -1.32, "electron's_potential_energy_over_the_mean_at_O_eV": 0.35}, "trapped_electrons": {"of_the_highest_filled_level": "In with 4 O has 18% (and gains 0.58 e), In with 5 O has 16% (and gains 0.49 e)", "closest_of_those_metals": "In–In at 2.85 Å, against 3.23 in the perfect film"}}, "search": "13 relaxations at neighbouring places, 13 NEBs and 15 saddles", "ionising": "It can give electrons to the conduction band. In r²SCAN the lowest such way found has its top 0.17 eV over the start. That is only an upper bound, and has no rate, since the band lies well over its true edge at this k-point.", "hops": "None with a converged saddle and its electrons trapped all the way was found within about 3.5 eV, which doesn't show that there is none."}], "note_on_the_runs": "A run of rough relaxations has up to four, with the time of all and the steps of the longest.", "run_times": ["rough r²SCAN relaxations of a search, in our DFT code, 7 runs (173 atoms): 81 to 1,159 s each on 4 vCPUs (AMD EPYC, Intel Xeon).", "rough r²SCAN bands, with their saddles and descents, in our DFT code, 32 runs (173 atoms): 194 to 2,817 s each on 8 vCPUs (AMD EPYC, Intel Xeon).", "rough r²SCAN bands, with their saddles and descents, in our DFT code, 6 runs (173 atoms): 539 to 1,666 s each on 4 vCPUs (AMD EPYC, Intel Xeon).", "r²SCAN saddle search and single point, in our DFT code, 4 runs (173 atoms): 198 to 421 s each on 8 vCPUs (AMD EPYC, Intel Xeon).", "single points in HSE06, DD-PBE0, HISS, with the search for lower states, in our DFT code, 6 runs (173 atoms): 42 to 64 s each on one H100.", "HSE06 saddle search and single point, in our DFT code, 3 runs (173 atoms): 31 to 32 s each on one H100.", "r²SCAN relaxation and single point, in our DFT code, 3 runs (173 atoms): 160 to 424 s each on 8 vCPUs (AMD EPYC).", "HSE06 relaxation and single point, in our DFT code, 3 runs (173 atoms): 24 to 32 s each on one H100.", "the whole cell's rough r²SCAN force constants, by finite differences, in our DFT code, 5 runs (173 atoms): 190 to 216 s each on one H100.", "single points in r²SCAN, HSE06, DD-PBE0, HISS, with the search for lower states, in our DFT code, 2 runs (173 atoms): 40 s each on one H100."]}